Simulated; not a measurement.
{"material": "amorphous As₅₆Te₄₄", "family": "chalcogenide glasses", "design": {"Ge": 0, "As": 56, "Sb": 0, "Si": 0, "Ga": 0, "chalcogens": {"Te": 100}}, "nominal_atomic_percent": {"As": 56, "Te": 44.0}, "method": "One small cell of this glass, which a learned potential quenched from the melt. r²SCAN-D3 in the DFT code relaxed the atoms without spin, in a cell whose volume the potential had set, and HSE06 was run on the result. A gap lies between a cell's highest filled and lowest empty levels at Γ. The gap without tail states leaves about four orbitals per hundred atoms out of each band. The formation energy is from the elements' crystals, with no correction. The quench is many orders of magnitude faster than any real melt's, and the glass has no hydrogen or pores, so a deposited film may be denser or lighter. This composition may crystallise or unmix when it is really melted. In tests r²SCAN-D3 lowered the potential's resting cells by 20 to 75 meV/atom, so the potential's structures are approximate.", "check_against_measurements": "None of these values has been checked against measurements.", "atoms_in_the_cell": {"As": 44, "Te": 35}, "shows_crystalline_order": false, "formation_energy_ev_per_atom": 0.116, "r2scan_gap_ev": 0.465, "r2scan_gap_without_tail_states_ev": 1.115, "hse06_gap_ev": 0.631, "hse06_gap_without_tail_states_ev": 1.452, "relaxation": {"converged": true, "steps": 18, "energy_change_ev": -3.58, "largest_force_left_ev_per_angstrom": 0.064}, "structure_from_the_learned_potential": {"cubic_cell_side_angstrom": 13.476, "positions_angstrom": {"As": [[11.74, 9.546, 0.807], [13.072, 7.374, 5.945], [10.879, 3.669, 12.852], [6.959, 0.603, 7.326], [2.694, 6.078, 11.516], [11.134, 13.355, 0.005], [1.156, 8.816, 4.617], [0.016, 3.626, 2.293], [13.465, 13.229, 8.891], [6.401, 9.064, 6.362], [5.381, 3.808, 11.378], [5.944, 11.15, 11.131], [8.31, 11.891, 6.922], [10.991, 13.068, 8.947], [9.757, 3.686, 1.777], [4.526, 5.617, 9.882], [5.439, 10.947, 5.057], [10.203, 11.084, 13.062], [7.55, 12.233, 4.613], [4.328, 7.128, 13.046], [8.751, 1.447, 2.284], [8.234, 11.119, 1.325], [2.872, 9.695, 10.555], [3.083, 9.247, 12.987], [3.321, 12.559, 13.174], [6.938, 7.568, 4.435], [10.554, 12.919, 6.497], [11.497, 10.419, 10.759], [3.778, 1.702, 8.181], [1.797, 5.203, 3.13], [7.607, 5.501, 5.687], [3.24, 3.961, 12.66], [3.689, 12.117, 10.742], [5.784, 3.028, 7.708], [2.413, 0.221, 3.2], [4.833, 1.513, 10.468], [5.185, 9.172, 9.836], [5.959, 7.246, 11.17], [9.464, 7.042, 1.118], [11.713, 2.977, 7.018], [5.013, 10.721, 13.418], [11.878, 10.573, 6.446], [4.503, 7.232, 4.091], [7.441, 6.429, 8.014]], "Te": [[2.324, 2.046, 5.117], [5.016, 0.527, 2.875], [11.294, 2.126, 9.524], [1.53, 3.74, 8.834], [9.225, 10.432, 3.649], [0.3, 11.184, 1.054], [8.943, 9.591, 9.786], [12.885, 5.514, 9.546], [5.429, 4.033, 5.351], [7.645, 5.17, 1.616], [4.077, 7.884, 6.614], [5.218, 0.856, 0.118], [12.367, 8.294, 12.037], [11.0, 4.675, 4.016], [12.926, 5.136, 0.192], [4.669, 12.687, 7.511], [13.062, 10.866, 4.031], [1.386, 1.602, 1.176], [13.25, 1.127, 5.866], [7.481, 8.742, 0.569], [4.344, 9.665, 2.967], [0.83, 7.501, 2.327], [7.338, 0.772, 9.939], [1.157, 5.24, 5.7], [8.631, 4.395, 9.26], [10.416, 7.398, 3.63], [0.729, 11.097, 7.523], [0.164, 12.167, 11.361], [0.471, 7.805, 8.425], [9.645, 7.893, 7.763], [9.469, 2.069, 5.992], [9.431, 5.564, 11.648], [1.593, 2.393, 11.298], [11.047, 0.22, 2.623], [8.715, 0.964, 13.153]]}}, "structure_relaxed_by_dft": {"cubic_cell_side_angstrom": 13.476, "positions_angstrom": {"As": [[11.562, 9.597, 0.82], [13.012, 7.272, 5.931], [10.744, 3.635, 12.635], [7.298, 0.51, 7.204], [2.799, 6.117, 11.273], [10.886, 0.018, 13.036], [1.166, 8.546, 4.561], [13.463, 3.474, 2.259], [0.151, 13.12, 9.447], [6.508, 9.097, 6.521], [5.489, 3.9, 11.555], [5.913, 11.262, 11.088], [8.462, 11.718, 7.058], [11.164, 13.309, 9.265], [9.383, 3.642, 1.603], [4.802, 5.576, 9.851], [5.695, 11.02, 5.274], [10.077, 11.126, 13.009], [7.875, 12.112, 4.677], [4.39, 7.128, 12.901], [8.546, 1.344, 2.248], [8.326, 11.13, 1.289], [2.845, 9.719, 10.61], [3.201, 9.236, 13.003], [3.422, 12.483, 13.235], [6.744, 7.646, 4.499], [10.763, 12.638, 6.907], [12.002, 9.338, 10.054], [4.177, 1.788, 8.383], [1.78, 5.093, 2.974], [7.514, 5.679, 5.807], [3.135, 4.068, 12.578], [3.586, 12.158, 10.705], [6.149, 2.993, 7.582], [2.225, 0.148, 3.25], [5.226, 1.604, 10.604], [5.172, 9.279, 9.824], [6.089, 7.374, 11.088], [9.315, 7.076, 1.221], [11.361, 3.095, 6.567], [5.129, 10.717, 13.38], [12.026, 10.532, 7.131], [4.236, 7.521, 4.444], [7.48, 6.689, 8.193]], "Te": [[1.947, 1.948, 5.122], [4.873, 0.63, 3.091], [11.317, 2.448, 9.165], [1.743, 3.649, 8.715], [9.655, 10.574, 3.512], [0.294, 10.885, 1.396], [9.355, 9.737, 10.093], [13.059, 5.419, 9.268], [5.193, 4.452, 5.712], [7.381, 5.3, 1.487], [4.062, 8.243, 7.0], [4.903, 1.111, 0.349], [12.402, 7.989, 12.386], [10.93, 4.635, 3.531], [12.97, 4.735, 0.003], [4.612, 12.855, 7.331], [13.155, 10.69, 4.162], [1.143, 1.297, 1.144], [12.771, 1.052, 5.612], [7.36, 8.751, 0.802], [4.222, 9.948, 3.39], [0.754, 7.417, 2.202], [7.717, 0.906, 9.799], [0.866, 5.019, 5.463], [8.144, 4.448, 9.479], [10.04, 7.325, 3.815], [0.853, 11.673, 7.364], [13.337, 11.27, 11.268], [0.811, 7.676, 8.207], [9.726, 8.048, 7.848], [8.994, 2.24, 5.85], [9.85, 5.757, 11.409], [1.748, 2.344, 11.156], [11.196, 0.731, 2.073], [8.305, 0.754, 13.15]]}}, "run_times": ["a learned potential's quench at 0.5 K/ps in LAMMPS, 4 melts to a run, 4 runs (400 atoms): 4,538 to 5,617 s each on 4 vCPUs (AMD EPYC, Intel Xeon).", "a learned potential's quench of 6 small cells in LAMMPS (79 atoms): 221 s on 4 vCPUs (AMD EPYC).", "r²SCAN-D3 relaxation, 6 runs (79 to 82 atoms): 166 to 471 s each on 16 vCPUs (AMD EPYC, Intel Xeon).", "r²SCAN-D3 single point, 6 runs (79 to 82 atoms): 13 to 16 s each on 16 vCPUs (Intel Xeon).", "HSE06 single point, 6 runs (79 to 82 atoms): 32 to 112 s each on 16 vCPUs (Intel Xeon)."]}